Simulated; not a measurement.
{"property": "how strain changes a point defect's energies", "host": "wurtzite ZnO", "formula": "ZnO", "defect": "Ga on a site of Zn paired with a vacancy of Zn", "symbol": "Ga_Zn–v_Zn", "method": "Plane-wave PAW DFT, in a supercell of 300 sites with one k-point at Γ, Gaussian smearing of 0.01 eV and no symmetry, at 0 K and without vibrations, dispersion or spin–orbit coupling. Each charge starts from its own lowest site, structure and spin, which a search of many sites, rebonded shapes and random moves had found in r²SCAN and HSE06, without strain and with an older build. HSE06 relaxed the atoms to 0.005 eV/Å without strain, and to 0.01 at each strain of the series. DD-r²SCAN, r²SCAN and HSEsol each moved the atoms again, without strain. Each method has its own lattice and elastic constants, and its cutoff's middle is 510 eV in HSE06, 570 eV in DD-r²SCAN, 570 eV in r²SCAN and 570 eV in HSEsol. DD-r²SCAN is a dielectric-dependent global hybrid on r²SCAN, whose 23.1% of exact exchange is the inverse of r²SCAN's optical permittivity. Each relaxed cell was searched for lower electronic states, with an open shell's net spin held. A strained one starts from the unstrained structure and magnetic order, so another form may come lower under strain. Dipoles come from the stress less the perfect supercell's, averaged over the defect's own symmetry. Charged formation energies have Kumagai and Oba's correction, with r²SCAN's static permittivity and its slope in the strain. Their dipoles take the band edge's own slope, in place of the program's estimated offset.", "known_error": "Against measurements, and as a share of their mean size, HSE06 missed the volumes of 12 dopants in Si, Ge, GaAs and diamond by 20% on average, the pressure shifts of 16 levels in Si, Ge, GaAs and InP by 19%, and the traceless dipoles of 6 defects in Si and diamond by 26%, with every clear sign right. Most of those levels' shifts are largely the band's own. No other host was checked, and so no oxide or nitride.", "definitions": "Strain and stress are positive in tension. The conventional cell's a lies along x and its b in the plane of x and y, and tensors are listed as xx, yy, zz, yz, xz and xy. The elastic dipole is minus the formation energy's slope in the strain, with the atoms' chemical potentials fixed. The relaxation volume is that energy's slope in the pressure, where 1 Å³ is 6.24 meV/GPa. It's the crystal's change of volume at a fixed number of sites. An atom's listed neighbours are only its nearest, and may leave out bonds that are over about a tenth longer. So these volumes and the series leave out the new site that a vacancy's atom may take elsewhere, which its formation volume and enthalpy would include. A charged defect's values depend on where its electrons go, and have the Fermi level tied to the valence band's top unless they name the conduction band. Where a strain splits either edge, dipoles and slopes take its mean, while the series takes the highest valence state and the lowest conduction one. Under biaxial strain the crystal is a film on the named plane with a free face, and under uniaxial stress a bar along the named direction with free sides, both by linear elasticity. Slopes are for the printed orientation under each equivalent plane or direction. The series takes at each sign the one that lowers the energy most, as if the defect could turn. Each charge is oriented and turned by itself, so the difference of two charges' printed slopes needn't be a level's. The values hold only for the printed form and its copies under the host's symmetry. Any form on an unlike site or along an unlike bond (basal instead of along c, or the reverse) wasn't strained, though it can lie close in energy and have slopes of the other sign.", "notes": ["r²SCAN has no value for the charge +1, since its spin was shared out differently.", "r²SCAN has no value for the charge 0, since its spin was shared out differently."], "host_crystal": {"space_group": "P6_3mc", "a_b_c_Å": {"HSE06": [3.249, 3.249, 5.221], "DD-r²SCAN": [3.226, 3.226, 5.176], "r²SCAN": [3.236, 3.236, 5.211], "HSEsol": [3.215, 3.215, 5.167]}, "volume_per_atom_Å3": {"HSE06": 11.94, "DD-r²SCAN": 11.66, "r²SCAN": 11.81, "HSEsol": 11.57}, "bulk_modulus_GPa": {"HSE06": 145, "DD-r²SCAN": 158, "r²SCAN": 150, "HSEsol": 158}, "elastic_constants_in_HSE06_GPa": {"C11": 213, "C12": 121, "C13": 105, "C33": 219, "C44": 43, "C66": 46}, "band_gap_eV": {"HSE06": 2.52, "DD-r²SCAN": 3.41, "r²SCAN": 1.26, "HSEsol": 2.48}, "gap_under_pressure_meV_per_GPa": {"HSE06": 16.1, "DD-r²SCAN": 15.4, "r²SCAN": 10.3, "HSEsol": 14.6}, "dipole_to_add_per_unit_charge_for_the_conduction_band_in_HSE06_eV": [1.6, 1.6, 3.6, 0.0, 0.0, 0.0]}, "states": [{"charge": 1, "net_spin_μB": 2, "structure_in_HSE06": {"point_group_within_0.04_Å": "m", "in_words": "One Ga has 4 O at 1.81 to 1.90 Å, and lies on a site of Zn, which in the perfect crystal has 4 neighbours at a mean 1.98 Å. A site of Zn, which in the perfect crystal has 4 neighbours at a mean 1.98 Å, is empty, with 1 O at 2.04 Å and 3 O at 2.23 to 2.27 Å from its middle. The largest moments, in μB, are 0.82 on O and 0.82 on O.", "nearest_atoms_Å": ["Ga 0.00 -0.92 1.30", "O 0.00 0.85 0.92", "O -1.53 -1.84 0.73", "O 1.53 -1.84 0.73", "O 0.00 -0.99 3.20", "O 0.00 -1.02 -1.95", "O 1.86 2.00 -2.02", "O -1.86 2.00 -2.02"]}, "Bader_charges_and_volumes_in_HSE06": "Ga +1.94 e and 8.7 Å³; the perfect host's O -1.31 e and 13.4 Å³; the perfect host's Zn +1.31 e and 10.4 Å³", "elastic_dipole_eV": {"HSE06": [4.9, 3.9, 4.8, -0.3, 0.0, 0.0], "DD-r²SCAN": [5.2, 4.1, 5.0, -0.2, 0.0, 0.0], "HSEsol": [4.1, 3.0, 4.0, -0.2, 0.0, 0.0]}, "relaxation_volume_Å3": {"HSE06": 5.0, "DD-r²SCAN": 4.9, "HSEsol": 3.8}, "relaxation_volume_with_the_Fermi_level_at_the_conduction_band_Å3": {"HSE06": 7.6, "DD-r²SCAN": 7.3, "HSEsol": 6.1}, "slopes_of_the_formation_energy": {"meV_per_%_of_biaxial_strain": {"(0 0 1)": {"HSE06": -42, "DD-r²SCAN": -41, "HSEsol": -30}}, "meV_per_%_of_strain_under_uniaxial_stress": {"[1 0 0]": {"HSE06": -19, "DD-r²SCAN": -19, "HSEsol": -17}, "[1 1 0], [0 1 0]": {"HSE06": -8, "DD-r²SCAN": -8, "HSEsol": -4}}}}, {"charge": 0, "net_spin_μB": 1, "structure_in_HSE06": {"point_group_within_0.04_Å": "1", "in_words": "One Ga has 4 O at 1.81 to 1.91 Å, and lies on a site of Zn, which in the perfect crystal has 4 neighbours at a mean 1.98 Å. A site of Zn, which in the perfect crystal has 4 neighbours at a mean 1.98 Å, is empty, with 4 O at 2.11 to 2.28 Å from its middle. The largest moments, in μB, are 0.82 on O.", "nearest_atoms_Å": ["Ga 0.81 -0.46 1.30", "O -0.72 0.44 0.96", "O 0.82 -2.25 0.73", "O 2.37 0.41 0.74", "O 0.86 -0.50 3.21", "O 0.94 -0.52 -1.96", "O -2.57 -0.54 -1.98", "O -0.81 2.62 -2.03"]}, "Bader_charges_and_volumes_in_HSE06": "Ga +1.94 e and 8.7 Å³", "elastic_dipole_eV": {"HSE06": [1.6, 1.0, 2.0, -0.2, 0.3, 0.1], "DD-r²SCAN": [1.4, 0.8, 1.7, -0.2, 0.3, 0.1], "HSEsol": [1.0, 0.3, 1.3, -0.2, 0.3, 0.0]}, "relaxation_volume_Å3": {"HSE06": 1.7, "DD-r²SCAN": 1.3, "HSEsol": 0.9}, "slopes_of_the_formation_energy": {"meV_per_%_of_biaxial_strain": {"(0 0 1)": {"HSE06": -7, "DD-r²SCAN": -5, "HSEsol": 0}}, "meV_per_%_of_strain_under_uniaxial_stress": {"[1 0 0]": {"HSE06": -6, "DD-r²SCAN": -6, "HSEsol": -5}, "[1 1 0]": {"HSE06": -1, "DD-r²SCAN": 0, "HSEsol": 2}, "[0 1 0]": {"HSE06": 1, "DD-r²SCAN": 2, "HSEsol": 3}}}}, {"charge": -1, "net_spin_μB": 0, "structure_in_HSE06": {"point_group_within_0.1_Å": "m", "in_words": "One Ga has 4 O at 1.80 to 1.89 Å, and lies on a site of Zn, which in the perfect crystal has 4 neighbours at a mean 1.98 Å. A site of Zn, which in the perfect crystal has 4 neighbours at a mean 1.98 Å, is empty, with 4 O at 2.18 to 2.37 Å from its middle. The host's other largest moves are O by 0.38 Å and O by 0.31 Å.", "nearest_atoms_Å": ["Ga -0.81 0.47 -1.30", "O -1.02 0.59 0.48", "O 0.70 -0.41 -1.95", "O -2.35 -0.43 -1.95", "O -0.81 2.25 -1.95", "O 0.81 -2.54 0.61", "O 2.60 0.57 0.61", "O 0.81 -0.47 3.67"]}, "Bader_charges_and_volumes_in_HSE06": "Ga +1.93 e and 8.7 Å³", "elastic_dipole_eV": {"HSE06": [0.7, 0.7, 0.1, -0.2, 0.4, 0.0], "DD-r²SCAN": [0.4, 0.3, -0.7, -0.2, 0.4, 0.0], "r²SCAN": [-0.5, -0.6, -1.3, -0.2, 0.4, 0.0], "HSEsol": [0.5, 0.5, -0.4, -0.2, 0.4, 0.0]}, "relaxation_volume_Å3": {"HSE06": 0.6, "DD-r²SCAN": 0.0, "r²SCAN": -0.9, "HSEsol": 0.2}, "relaxation_volume_with_the_Fermi_level_at_the_conduction_band_Å3": {"HSE06": -2.0, "DD-r²SCAN": -2.5, "r²SCAN": -2.5, "HSEsol": -2.1}, "slopes_of_the_formation_energy": {"meV_per_%_of_biaxial_strain": {"(0 0 1)": {"HSE06": -13, "DD-r²SCAN": -14, "r²SCAN": -3, "HSEsol": -15}}, "meV_per_%_of_strain_under_uniaxial_stress": {"[1 0 0], [1 1 0], [0 1 0]": {"HSE06": -4, "DD-r²SCAN": -4, "r²SCAN": -1, "HSEsol": -4}}}}], "levels": [{"transition": "(+1/0)", "above_the_valence_band_eV": {"HSE06": 0.47, "DD-r²SCAN": 0.93, "HSEsol": 0.35}, "growth_of_its_distance_from_the_valence_band_meV_per_GPa": {"HSE06": -21, "DD-r²SCAN": -22, "HSEsol": -18}, "growth_of_its_distance_from_the_conduction_band_meV_per_GPa": {"HSE06": 37, "DD-r²SCAN": 38, "HSEsol": 33}}, {"transition": "(0/-1)", "notes": ["These charges' lowest forms are different centres, on unlike sites, along unlike axes or with their parts exchanged. So this level and its shifts hold only if the defect can move from one to the other."], "above_the_valence_band_eV": {"HSE06": 0.82, "DD-r²SCAN": 1.3, "HSEsol": 0.72}, "growth_of_its_distance_from_the_valence_band_meV_per_GPa": {"HSE06": -7, "DD-r²SCAN": -8, "HSEsol": -4}, "growth_of_its_distance_from_the_conduction_band_meV_per_GPa": {"HSE06": 23, "DD-r²SCAN": 24, "HSEsol": 19}}], "agreement_of_the_methods": "Each of the defect's volumes and slopes has 3 to 4 methods. Of the 13 that aren't close to zero, they differ on the sign of 1 (the volume of the charge -1), and their range is a median 25% of the largest size. They agree on the order of the charges' volumes.", "series_in_HSE06": {"hydrostatic_pressure": {"volume_change_%": [-1.5, 0.0, 1.5], "pressure_GPa": [2.25, 0.0, -2.1], "band_gap_eV": [2.559, 2.524, 2.489], "charge_+1": {"change_in_formation_energy_meV": [58, 0, -75], "the_same_at_the_conduction_band_meV": [93, 0, -110], "mean_distance_from_Ga_to_its_4_nearest_O_Å": [1.86, 1.866, 1.872], "mean_distance_from_an_empty_site_of_Zn_to_its_neighbours_Å": [2.156, 2.201, 2.243]}, "charge_0": {"change_in_formation_energy_meV": [14, 0, -32], "mean_distance_from_Ga_to_its_4_nearest_O_Å": [1.859, 1.865, 1.871], "mean_distance_from_an_empty_site_of_Zn_to_its_neighbours_Å": [2.153, 2.198, 2.241]}, "charge_-1": {"change_in_formation_energy_meV": [-1, 0, -15], "mean_distance_from_Ga_to_its_4_nearest_O_Å": [1.858, 1.865, 1.871], "mean_distance_from_an_empty_site_of_Zn_to_its_neighbours_Å": [2.206, 2.252, 2.295]}, "(+1/0)_above_the_valence_band_eV": [0.427, 0.471, 0.515], "(0/-1)_between_different_centres_above_the_valence_band_eV": [0.807, 0.823, 0.84]}, "biaxial_strain_on_(0 0 1)": {"strain_%": [-2.0, -1.0, 0.0, 1.0, 2.0], "stress_GPa": [-4.88, -2.39, 0.0, 2.27, 4.43], "volume_change_per_unit_strain": 1.04, "band_gap_eV": [2.508, 2.519, 2.524, 2.523, 2.516], "rise_of_the_valence_top_beyond_its_mean_slope_meV": [2, 1, 0, 1, 3], "charge_+1": {"change_in_formation_energy_meV": [35, 29, 0, -51, -121], "the_same_at_the_conduction_band_meV": [19, 24, 0, -52, -129], "mean_distance_from_Ga_to_its_4_nearest_O_Å": [1.855, 1.861, 1.866, 1.872, 1.879], "mean_distance_from_an_empty_site_of_Zn_to_its_neighbours_Å": [2.134, 2.167, 2.201, 2.234, 2.269]}, "charge_0": {"change_in_formation_energy_meV": [-29, -4, 0, -16, -51], "mean_distance_from_Ga_to_its_4_nearest_O_Å": [1.854, 1.859, 1.865, 1.871, 1.877], "mean_distance_from_an_empty_site_of_Zn_to_its_neighbours_Å": [2.134, 2.166, 2.198, 2.23, 2.262]}, "charge_-1": {"change_in_formation_energy_meV": [-15, 3, 0, -25, -68], "mean_distance_from_Ga_to_its_4_nearest_O_Å": [1.854, 1.859, 1.865, 1.87, 1.876], "mean_distance_from_an_empty_site_of_Zn_to_its_neighbours_Å": [2.178, 2.213, 2.252, 2.291, 2.325]}, "(+1/0)_above_the_valence_band_eV": [0.408, 0.438, 0.471, 0.506, 0.541], "(0/-1)_between_different_centres_above_the_valence_band_eV": [0.837, 0.83, 0.823, 0.815, 0.807]}, "uniaxial_stress_along_[1 0 0]_unless_another_is_named": {"strain_%": [-1.0, 0.0, 1.0], "stress_GPa": [-1.33, 0.0, 1.3], "volume_change_per_unit_strain": 0.29, "band_gap_eV": [2.506, 2.524, 2.507], "rise_of_the_valence_top_beyond_its_mean_slope_meV": [17, 0, 16], "charge_+1": {"direction": ["[1 1 0]", null, "[1 0 0]"], "change_in_formation_energy_meV": [22, 0, -4], "the_same_at_the_conduction_band_meV": [4, 0, -21], "mean_distance_from_Ga_to_its_4_nearest_O_Å": [1.865, 1.866, 1.868], "mean_distance_from_an_empty_site_of_Zn_to_its_neighbours_Å": [2.192, 2.201, 2.212]}, "charge_0": {"direction": ["[0 1 0]", null, "[1 0 0]"], "change_in_formation_energy_meV": [-4, 0, -8], "mean_distance_from_Ga_to_its_4_nearest_O_Å": [1.863, 1.865, 1.867], "mean_distance_from_an_empty_site_of_Zn_to_its_neighbours_Å": [2.187, 2.198, 2.204]}, "charge_-1": {"change_in_formation_energy_meV": [-15, 0, -23], "mean_distance_from_Ga_to_its_4_nearest_O_Å": [1.863, 1.865, 1.866], "mean_distance_from_an_empty_site_of_Zn_to_its_neighbours_Å": [2.241, 2.252, 2.265]}, "(+1/0)_above_the_valence_band_eV": [0.445, 0.471, 0.467], "(0/-1)_between_different_centres_above_the_valence_band_eV": [0.812, 0.823, 0.809]}}, "run_times": ["HSE06 relaxation and search for lower states of the perfect supercell, in the DFT code (300 atoms): 42 s on one H200.", "HSE06 relaxation and search for lower states, in the DFT code, 3 runs (299 atoms): 50 to 66 s each on one H100.", "HSE06 relaxations and searches for lower states under strain of the perfect supercell, in the DFT code, 5 runs (300 atoms): 83 to 149 s each on one H200.", "HSE06 relaxations and searches for lower states under strain, in the DFT code, 3 runs (299 atoms): 339 to 420 s each on one H100.", "DD-r²SCAN relaxation and search for lower states of the perfect supercell, in the DFT code (300 atoms): 66 s on one H200.", "DD-r²SCAN relaxation and search for lower states, in the DFT code, 3 runs (299 atoms): 78 to 99 s each on one H100.", "r²SCAN relaxation and search for lower states of the perfect supercell, in the DFT code (300 atoms): 86 s on 32 vCPUs (AMD EPYC).", "r²SCAN relaxation and search for lower states, in the DFT code, 3 runs (299 atoms): 159 to 459 s each on 32 vCPUs (AMD EPYC 9755).", "HSEsol relaxation and search for lower states of the perfect supercell, in the DFT code (300 atoms): 69 s on one H100.", "HSEsol relaxation and search for lower states, in the DFT code, 3 runs (299 atoms): 65 to 86 s each on one H100."]}